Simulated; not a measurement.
{"material": "P4/mmm FePt(100) on Cmcm Al₂TiO₅(011)", "family": "metals on semiconductors and insulators", "design": {"substrate": "Al2TiO5", "film": "FePt", "fit": 1}, "method": "One abrupt interface between two stoichiometric slabs in vacuum, at 0 K, with the film strained to the substrate. Indices are on the axes of each space group's standard setting. Each crystal was relaxed beforehand in r²SCAN+rVV10 in VASP. The learned potential PET-MAD ranked its faces and endings, and with D3 chose the arrangement, and but for magnetic metals and some other magnets set the film's thinning and inner displacements and each slab's far face, which DFT holds as they are. r²SCAN+rVV10 in our DFT code (PAW, 480 eV, dipole correction) relaxed up to 6 Å on each side of the interface, and the same atoms of each slab alone, for up to three pairs of endings. The values are those of the pair with the highest work of separation less the cost of its two cuts, which is the potential's less what the bare slabs gain in DFT. Band edges are those of the unstrained bulk crystals in HSE06, plus any spin–orbit shift from r²SCAN in VASP, lined up by the atoms' potentials in each slab's middle, and followed to the interface along any field there.", "check_against_measurements": {"summary": "The barriers were compared with published measurements on 249 pairs, whatever face was measured and with a pair's two barriers related by its measured gap, and were 0.45 eV off for electrons and 0.53 for holes (root mean square), with the largest misses on wide gaps. Their differences between two substrates under one metal beat predicting none, though for electrons only narrowly without the gaps of over 5 eV, but those between two metals on one substrate didn't: they were 0.44 eV off against 0.38, though 70% of those measured at 0.2 eV or more had the right sign. The works were compared with those of 62 pairs, mostly from liquid drops on ceramics or glass and then raised by 28% (the median by which the solid metals' calculated surface energies exceed their liquids' measured surface tensions), and were 0.76 J/m² too high on average, most of all on nitrides, SiC and diamond, and their differences were worse than predicting none (1.04 against 0.54 J/m²). The dipole is unchecked. Where two metals' barriers were calculated to differ by 0.65 eV or more, the measured difference was typically a third of that, so a ranking of metals is the calculation's, and may not hold in real contacts. The 25 electron barriers that were calculated at 0.6 eV or less, with 1.5 eV or more for holes, were 0.5 eV too low on average. About a fifth of the library was added after this comparison: most of its magnets, ordered alloys and semimetals, every crystal of over 24 atoms, and those with Pr, Nd or a noble gas. Eleven electron barriers with those metals, seven of them Cr's, were then 0.77 eV off, or 0.43 without Cr on BN, which was 2.2 eV too low. Three more were stopped unfinished.", "properties": {"electron barrier": {"bar": "missed, with an error in a change of substrate of 0.63 eV, against a bar of 0.40 and 1.31 for predicting no change", "least_change_taken_as_resolved": "0.65 eV"}, "hole barrier": {"bar": "missed, with an error in a change of substrate of 0.80 eV, against a bar of 0.40 and 1.71 for predicting no change", "least_change_taken_as_resolved": "0.8 eV"}}, "failed": {"a barrier's change between two metals on one substrate": "an error of 0.44 eV, against a bar of 0.40 and 0.38 for predicting no change", "work of separation": "an error in a change of 1.04 J/m², against a bar of 0.45 and 0.54 for predicting no change"}}, "known_limit": "Against measurements of liquid metals on crystals with a gap, this method's works of separation did worse than predicting no change. They are those of ideal, clean faces, and can be many times the measured ones, above all on diamond, SiC and nitrides. Our DFT code often warns that a k-mesh, which is shifted off Γ, lacks the crystal's symmetry. For 107 bulk crystals with that warning, the HSE06 gaps were within 0.1 eV of VASP's. Its effect on the slabs is untested.", "warnings": ["Nothing tests how far the two crystals would react in time, or whether this interface could be grown. Other faces, endings or oxygen contents can give very different values."], "caution": "Some of these results are doubtful; see the notes after them.", "substrate": {"formula": "Al2TiO5", "space_group": "Cmcm", "lattice_lengths_A": [3.59, 9.327, 9.641], "face": "(011)", "cells_in_the_ending": 1, "outer_planes_before_relaxing": "O, AlTiO at 0.6 Å, O₂ at 1.0 Å, Al at 1.4 Å (the cut goes through a plane of O₂, and leaves it partly filled, with O)", "on_the_relaxed_bare_face": "each element's outermost atom lies at a depth of 0.0 Å for O, 0.5 Å for Ti and 0.7 Å for Al", "hse06_gap_eV": 4.72, "r2scan_rvv10_gap_without_spin_orbit_coupling_eV": 3.43, "spin_orbit_coupling_included": false, "bare_ionisation_energy_eV": 7.76, "bare_electron_affinity_eV": 3.04}, "film": {"formula": "FePt", "space_group": "P4/mmm", "lattice_lengths_A": [2.727, 2.727, 3.709], "face": "(100)", "cells_in_the_ending": 1, "outer_planes_before_relaxing": "Fe, Pt at 1.4 Å, Fe at 2.7 Å", "on_the_relaxed_bare_face": "each element's outermost atom lies at a depth of 0.0 Å for Fe and 1.2 Å for Pt", "note": "The lattice lengths are the unstrained crystal's, and the bare levels the strained film's.", "bare_work_function_eV": 3.79}, "fit": "5 cells of FePt(100) on 1 of Al₂TiO₅(011), with [001] along [100], in 48.2 Å² and 146 atoms; the film is strained by −1.6% and −3.2% in the plane and +2.7% along its normal", "values": {"electron_barrier_eV": 0.61, "hole_barrier_eV": 4.11, "work_of_separation_J_per_m2": 0.75, "shortest_distance_across_A": 1.97, "interface_dipole_eV": 0.14}, "standard_errors": {}, "definitions": {"electron_barrier_eV": "The substrate's conduction edge less the Fermi level.", "hole_barrier_eV": "The Fermi level less the substrate's valence edge.", "work_of_separation_J_per_m2": "The energy to part the interface into two relaxed slabs, with the film still strained.", "shortest_distance_across_A": "The shortest distance between an atom of the substrate and one of the film.", "interface_dipole_eV": "How far joining raises the film's levels against the substrate's, from where a common vacuum level puts them."}, "search": ["the learned potential PET-MAD, with D3's dispersion, relaxed 32 placings of 2 pairs of endings, and has a work of separation of 1.51 J/m² for this one", "Al₂TiO₅ ends, before relaxing and in one cell of its face, in O, AlTiO at 0.6 Å, O₂ at 1.0 Å, Al at 1.4 Å (the cut goes through a plane of O₂, and leaves it partly filled, with O)", "FePt ends, before relaxing and in one cell of its face, in Fe, Pt at 1.4 Å, Fe at 2.7 Å", "FePt's (100) is (110) on the fcc-like axes that are often used for it", "the potential has no spin, and was given Cr in place of Fe", "in the search, ferromagnetic FePt kept its bulk's structure throughout"], "other_endings": ["in the same DFT with FePt ending in Pt, Fe at 1.4 Å, Pt at 2.7 Å, which ranks 0.08 J/m² behind: electron barrier 1.37 eV, hole barrier 3.36 eV, dipole +0.57 eV and work of separation 0.86 J/m², with a bare work function of 4.98 eV for FePt and Pt–O nearest across (its joined cell's furthest atom, of O, moved 0.32 Å)"], "bonding": "shortest distance across 1.97 Å (Fe–O, the film's atom first); contacts within 1.17 times their covalent radii and 0.7 Å of both atoms' shortest: Fe–O 6.2 per nm² at 1.97–2.25 Å, Fe–Ti 2.1 per nm² at 2.44 Å, Fe–Al 2.1 per nm² at 2.74 Å", "structure": {"cell_A": [[3.59, 0.0, 0.0], [0.0, 13.414, 0.0], [0.0, 0.0, 48.0]], "symbols": "O Ti O Al O O Al O O Al O O Al O Ti O O Ti O Al O O Al O O Al O O Al O Ti O O Ti O Al O O Al O O Al O O Al O Ti O O Ti O Al O O Al O O Al O O Al O Ti O O Ti O Al O O Al O O Al O O Al O Ti O O Ti O Al O O Al O O Al O O Al O Ti O Pt Fe Pt Fe Pt Fe Pt Fe Pt Fe Pt Fe Pt Fe Pt Fe Pt Fe Pt Fe Pt Fe Pt Fe Pt Fe Pt Fe Pt Fe Pt Fe Pt Fe Pt Fe Pt Fe Pt Fe Pt Fe Pt Fe Pt Fe Pt Fe Pt Fe", "substrate_atoms": 96, "positions_from_the_learned_potential_A": [[1.79, 4.04, 6.87], [3.59, 4.65, 7.37], [3.59, 6.42, 7.21], [1.8, 2.24, 7.59], [0.0, 2.46, 7.61], [1.79, 0.44, 7.78], [3.59, 7.83, 8.28], [3.59, 9.71, 8.33], [1.79, 8.04, 8.56], [1.79, 9.98, 8.88], [3.59, 4.51, 9.15], [1.79, 2.38, 9.45], [3.59, 2.61, 9.69], [1.79, 11.67, 9.56], [1.79, 0.11, 9.49], [0.0, 7.18, 10.14], [3.59, 0.66, 10.13], [1.8, 7.69, 10.68], [1.79, 9.51, 10.67], [0.0, 5.22, 10.81], [1.8, 5.6, 11.03], [3.59, 3.41, 11.31], [1.79, 11.2, 11.44], [1.79, 13.1, 11.78], [3.59, 11.37, 11.85], [3.59, 13.34, 12.18], [1.8, 7.67, 12.47], [3.59, 5.48, 12.74], [1.8, 5.85, 12.99], [3.59, 1.54, 13.07], [0.0, 3.38, 13.12], [1.8, 10.4, 13.45], [1.8, 3.9, 13.66], [0.0, 10.93, 13.99], [0.0, 12.76, 14.04], [1.8, 8.45, 14.12], [0.0, 8.82, 14.37], [1.8, 6.63, 14.64], [3.59, 0.97, 14.87], [3.59, 2.93, 15.21], [1.8, 1.2, 15.25], [1.8, 3.16, 15.59], [0.0, 10.92, 15.82], [1.8, 8.72, 16.1], [0.0, 9.09, 16.34], [1.8, 4.79, 16.42], [1.8, 6.62, 16.47], [0.0, 0.23, 16.8], [0.0, 7.14, 17.01], [1.8, 0.75, 17.34], [1.8, 2.59, 17.39], [3.59, 11.69, 17.47], [1.8, 12.07, 17.72], [3.59, 9.87, 17.99], [1.8, 4.21, 18.22], [1.8, 6.17, 18.56], [0.0, 4.44, 18.61], [0.0, 6.41, 18.94], [1.8, 0.74, 19.18], [3.59, 11.96, 19.45], [1.8, 12.34, 19.69], [3.59, 8.03, 19.77], [0.0, 9.86, 19.82], [1.8, 3.48, 20.15], [1.8, 10.38, 20.36], [0.0, 4.0, 20.69], [0.0, 5.83, 20.74], [1.8, 1.52, 20.82], [0.0, 1.9, 21.07], [1.79, 13.09, 21.34], [3.59, 7.46, 21.56], [3.59, 9.34, 22.01], [1.79, 7.59, 22.14], [1.8, 9.51, 22.42], [0.01, 3.99, 22.54], [1.8, 1.76, 22.82], [0.0, 2.17, 23.03], [1.8, 11.19, 23.18], [1.8, 13.05, 23.1], [3.58, 6.61, 24.01], [0.01, 0.15, 23.68], [1.76, 7.19, 24.56], [1.8, 9.03, 24.38], [0.01, 4.71, 24.14], [1.8, 4.99, 24.69], [3.58, 2.93, 24.69], [1.81, 10.74, 24.97], [1.81, 12.67, 25.23], [0.02, 10.99, 25.52], [0.01, 12.84, 25.43], [1.67, 6.94, 26.36], [3.58, 4.95, 26.98], [1.8, 5.09, 26.54], [0.04, 0.66, 26.7], [3.39, 2.49, 26.52], [1.65, 3.22, 26.82], [2.36, 2.15, 41.13], [0.56, 0.81, 39.73], [2.36, 2.15, 38.33], [0.56, 0.81, 36.93], [2.36, 2.15, 35.53], [0.56, 0.81, 34.14], [2.36, 2.15, 32.74], [0.56, 0.81, 31.34], [2.36, 2.15, 29.94], [0.56, 0.81, 28.54], [2.36, 4.83, 41.13], [0.56, 3.49, 39.73], [2.36, 4.83, 38.33], [0.56, 3.49, 36.93], [2.36, 4.83, 35.53], [0.56, 3.49, 34.14], [2.36, 4.83, 32.74], [0.56, 3.49, 31.34], [2.36, 4.83, 29.94], [0.56, 3.49, 28.54], [2.36, 7.51, 41.13], [0.56, 6.17, 39.73], [2.36, 7.51, 38.33], [0.56, 6.17, 36.93], [2.36, 7.51, 35.53], [0.56, 6.17, 34.14], [2.36, 7.51, 32.74], [0.56, 6.17, 31.34], [2.36, 7.51, 29.94], [0.56, 6.17, 28.54], [2.36, 10.2, 41.13], [0.56, 8.85, 39.73], [2.36, 10.2, 38.33], [0.56, 8.85, 36.93], [2.36, 10.2, 35.53], [0.56, 8.85, 34.14], [2.36, 10.2, 32.74], [0.56, 8.85, 31.34], [2.36, 10.2, 29.94], [0.56, 8.85, 28.54], [2.36, 12.88, 41.13], [0.56, 11.54, 39.73], [2.36, 12.88, 38.33], [0.56, 11.54, 36.93], [2.36, 12.88, 35.53], [0.56, 11.54, 34.14], [2.36, 12.88, 32.74], [0.56, 11.54, 31.34], [2.36, 12.88, 29.94], [0.56, 11.54, 28.54]], "relaxed_positions_A": [[1.79, 4.04, 6.87], [3.59, 4.65, 7.37], [3.59, 6.42, 7.21], [1.8, 2.24, 7.59], [0.0, 2.46, 7.61], [1.79, 0.44, 7.78], [3.59, 7.83, 8.28], [3.59, 9.71, 8.33], [1.79, 8.04, 8.56], [1.79, 9.98, 8.88], [3.59, 4.51, 9.15], [1.79, 2.38, 9.45], [3.59, 2.61, 9.69], [1.79, 11.67, 9.56], [1.79, 0.11, 9.49], [0.0, 7.18, 10.14], [3.59, 0.66, 10.13], [1.8, 7.69, 10.68], [1.79, 9.51, 10.67], [0.0, 5.22, 10.81], [1.8, 5.6, 11.03], [3.59, 3.41, 11.31], [1.79, 11.2, 11.44], [1.79, 13.1, 11.78], [3.59, 11.37, 11.85], [3.59, 13.34, 12.18], [1.8, 7.67, 12.47], [3.59, 5.48, 12.74], [1.8, 5.85, 12.99], [3.59, 1.54, 13.07], [0.0, 3.38, 13.12], [1.8, 10.4, 13.45], [1.8, 3.9, 13.66], [0.0, 10.93, 13.99], [0.0, 12.76, 14.04], [1.8, 8.45, 14.12], [0.0, 8.82, 14.37], [1.8, 6.63, 14.64], [3.59, 0.97, 14.87], [3.59, 2.93, 15.21], [1.8, 1.2, 15.25], [1.8, 3.16, 15.59], [0.0, 10.92, 15.82], [1.8, 8.72, 16.1], [0.0, 9.09, 16.34], [1.8, 4.79, 16.42], [1.8, 6.62, 16.47], [0.0, 0.23, 16.8], [0.0, 7.14, 17.01], [1.8, 0.75, 17.34], [1.8, 2.59, 17.39], [3.59, 11.69, 17.47], [1.8, 12.07, 17.72], [3.59, 9.87, 17.99], [1.8, 4.21, 18.22], [1.8, 6.17, 18.56], [0.0, 4.44, 18.61], [0.0, 6.41, 18.94], [1.8, 0.74, 19.18], [3.59, 11.96, 19.45], [1.8, 12.34, 19.69], [3.59, 8.03, 19.77], [0.0, 9.86, 19.82], [1.8, 3.48, 20.15], [1.8, 10.38, 20.36], [0.0, 4.0, 20.69], [0.0, 5.83, 20.74], [1.8, 1.52, 20.82], [0.0, 1.9, 21.07], [1.8, 13.11, 21.33], [3.59, 7.45, 21.6], [3.59, 9.39, 21.96], [1.79, 7.66, 22.05], [1.79, 9.57, 22.39], [-0.0, 3.99, 22.51], [1.8, 1.78, 22.8], [0.0, 2.18, 23.06], [1.8, 11.25, 23.14], [1.8, 13.1, 23.14], [3.58, 6.66, 23.77], [0.01, 0.19, 23.71], [1.77, 7.23, 24.39], [1.8, 9.08, 24.26], [-0.01, 4.75, 24.12], [1.79, 5.02, 24.54], [3.57, 2.96, 24.69], [1.81, 10.76, 24.93], [1.81, 12.68, 25.25], [0.02, 11.0, 25.48], [0.02, 12.86, 25.52], [1.72, 7.01, 26.13], [3.56, 5.07, 26.62], [1.77, 5.17, 26.39], [0.05, 0.77, 26.68], [3.4, 2.61, 26.53], [1.65, 3.3, 26.81], [2.3, 2.11, 41.11], [0.51, 0.77, 39.71], [2.3, 2.11, 38.31], [0.51, 0.77, 36.91], [2.3, 2.11, 35.51], [0.51, 0.77, 34.11], [2.31, 2.11, 32.75], [0.52, 0.78, 31.36], [2.35, 2.11, 29.95], [0.52, 0.83, 28.59], [2.3, 4.79, 41.11], [0.51, 3.45, 39.71], [2.3, 4.79, 38.31], [0.51, 3.45, 36.91], [2.3, 4.79, 35.51], [0.51, 3.45, 34.11], [2.31, 4.8, 32.75], [0.52, 3.45, 31.38], [2.33, 4.8, 29.95], [0.6, 3.46, 28.67], [2.3, 7.48, 41.11], [0.51, 6.14, 39.71], [2.3, 7.48, 38.31], [0.51, 6.14, 36.91], [2.3, 7.48, 35.51], [0.51, 6.14, 34.11], [2.3, 7.48, 32.73], [0.51, 6.13, 31.35], [2.26, 7.44, 29.9], [0.41, 6.18, 28.54], [2.3, 10.16, 41.11], [0.51, 8.82, 39.71], [2.3, 10.16, 38.31], [0.51, 8.82, 36.91], [2.3, 10.16, 35.51], [0.51, 8.82, 34.11], [2.3, 10.16, 32.7], [0.49, 8.79, 31.28], [2.28, 10.14, 29.87], [0.48, 8.73, 28.71], [2.3, 12.84, 41.11], [0.51, 11.5, 39.71], [2.3, 12.84, 38.31], [0.51, 11.5, 36.91], [2.3, 12.84, 35.51], [0.51, 11.5, 34.11], [2.31, 12.83, 32.73], [0.5, 11.52, 31.28], [2.29, 12.87, 29.88], [0.49, 11.49, 28.79]], "largest_force_eV_per_A": 0.068}, "notes_on_the_results": {"warnings": ["Al₂TiO₅'s bare levels, and so the dipole, are those of its partly filled plane, and may be far from a real surface's. So may the line-up, where the crystals hardly bond."]}, "run_times": ["structure search with the learned potential PET-MAD and D3 (146 atoms): 426 s on 16 vCPUs (AMD EPYC).", "r²SCAN+rVV10 potentials and edges of a bulk crystal in our DFT code (16 atoms): 7 s on 16 vCPUs (AMD EPYC).", "HSE06 band edges of a bulk crystal in our DFT code (16 atoms): 11 s on 16 vCPUs (AMD EPYC).", "r²SCAN+rVV10 relaxation of a slab in our DFT code, 8 runs (50 to 146 atoms): 145 to 3,918 s each on 16 vCPUs (Intel Xeon).", "r²SCAN+rVV10 single point of a slab in our DFT code, 2 runs (146 atoms): 829 to 906 s each on 60 vCPUs (AMD EPYC, Intel Xeon).", "r²SCAN+rVV10 single point of a slab in our DFT code, 3 runs (50 to 96 atoms): 159 to 244 s each on 16 vCPUs (Intel Xeon)."]}